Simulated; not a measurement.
{"title": "A surface atom desorbs with its end groups (the surface: bare rutile TiO₂(110); the earlier steps: 4 × HBr on one Ti; what leaves with it: Br₄; the atom: Ti)", "sort": "a surface atom desorbs with its end groups", "series": [{"series": "A surface atom desorbs with its end groups (the earlier steps: 4 × HBr on one cation; what leaves with it: Br₄)", "what_changes": "the surface and its site", "here": "bare rutile TiO₂(110); Ti"}, {"series": "A surface atom desorbs with its end groups (the surface: bare rutile TiO₂(110); the earlier steps: 4 × HX on one Ti; what leaves with it: X₄; the atom: Ti)", "what_changes": "the halogen X", "here": "Br"}], "method": "The structures were to be converged with r²SCAN+rVV10 on a slab, in the DFT code, after any search for them with a learned potential.", "no_result": "The step wasn't searched, since the product of the earlier step *TiBr + *O + HBr(g) → *TiBr–Br + *O–H rearranged as it relaxed. ", "run_times": ["search for the lowest product with the learned potential PET-MAD and D3(BJ), 3 runs (128 to 130 atoms): 429 to 568 s each on 16 vCPUs (AMD EPYC, Intel Xeon).", "r²SCAN+rVV10 relaxation, with the learned potential PET-MAD choosing the steps, 5 runs (126 to 130 atoms): 69 to 517 s each on 16 vCPUs (AMD EPYC, Intel Xeon, Intel Xeon 6975P-C).", "r²SCAN+rVV10 single point, with a search for lower electronic states, 5 runs (126 to 130 atoms): 163 to 674 s each on 16 vCPUs (AMD EPYC, Intel Xeon).", "r²SCAN+rVV10 relaxation of a molecule in the DFT code, with the learned potential PET-MAD choosing the steps (2 atoms): 13 s on 8 vCPUs (AMD EPYC).", "r²SCAN+rVV10 single point of a molecule in the DFT code, with a search for lower electronic states (2 atoms): 16 s on 8 vCPUs (AMD EPYC)."]}